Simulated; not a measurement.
{"formula": "PdV2Te6", "space_group": "C2/m", "property": "magnetic ground state among collinear orders", "method": {"name": "r²SCAN+rVV10", "program": "dft", "known_error": "On metals of V to Ni other than oxides and halides in our tests, it told rightly whether a magnet has a net moment or is an antiferromagnet in 82 of 96, made strong magnets' net moments 14% too large on average, and gave moments to 13 of 22 that have no magnetic order. Its competing phases and elements may have used any of our builds. Put on one zero, their energies agreed within 0.13 meV per atom in nine of ten, but about one magnetic run in fifty ended in another state."}, "notes": ["The moments are spins alone, and a site's is that within a sphere whose radius is about 0.4 of its atom's shortest bond.", "A label such as Te1 counts that element's sites, in the structure's order.", "The values with spin–orbit coupling rest on a further run, with no atom moved and the spins started along c. All the others leave it out.", "Plain r²SCAN's moments in the antiferromagnetic metals that we tested were about right where the measured ones are large, but 1 to 2 μB too high where those are about 2 μB or less. Plain r²SCAN also gives moments, small or large, to many metals that have no magnetic order."], "caution": "Some of these results are doubtful; see the notes after them.", "values": {"magnetic_order": "antiferromagnetic", "kind_of_order_is_decided_in_this_method": true, "net_moment_μB_per_formula_unit": 0.0, "site_moments_μB": {"V": [0.6, -0.6], "Te1": [0.06, -0.06], "Te2": [0.05, -0.05]}, "with_spin_orbit": {"sizes_of_spin_moments_μB": {"V": 0.74}}, "without_it_on_the_same_k_points": {"sizes_of_spin_moments_μB": {"V": 0.72}}, "list_of_orders": [{"order": "the ground state's order (spins opposed in none of the V–V pairs at 3.43 Å, all at 4.51 Å, all at 5.99 Å, all at 6.91 Å and none at 6.95 Å)", "energy_meV_per_magnetic_atom": -3.6}, {"order": "spins opposed in none of the V–V pairs at 3.43 Å, all at 4.51 Å, all at 5.99 Å, all at 6.91 Å and all at 6.95 Å", "energy_meV_per_magnetic_atom": -1.8}, {"order": "spins opposed in all of the V–V pairs at 3.43 Å, half at 4.51 Å, all at 5.99 Å, none at 6.91 Å and half at 6.95 Å (0.4 μB on V)", "energy_meV_per_magnetic_atom": -1.5}, {"order": "spins opposed in all of the V–V pairs at 3.43 Å, half at 4.51 Å, none at 5.99 Å, all at 6.91 Å and half at 6.95 Å (0.3 μB on V)", "energy_meV_per_magnetic_atom": -0.1}, {"order": "no moments", "energy_meV_per_magnetic_atom": 0}]}, "structure": {"cell": {"a": 13.489, "b": 3.439, "c": 11.024, "beta": 116.4}, "sites": [["Pd", "2a", 0, 0, 0], ["V", "4i", 0.3272, 0, 0.7111], ["Te", "4i", 0.0036, 0, 0.2404], ["Te", "4i", 0.2156, 0, 0.1275], ["Te", "4i", 0.3354, 0, 0.4568]], "relaxed_in": "r²SCAN+rVV10", "starting_structure": "a guess, made by putting other elements into a structure that a learned potential had relaxed, and scaling its cell"}, "ground_state": {"method": "r²SCAN+rVV10", "program": "dft", "energy_above_hull_meV_per_atom": 156}, "notes_on_the_results": {"notes": ["By their coarse meshes of k-points, the list's energies can be several meV off.", "Spins are parallel out to 3.44 Å, and opposed in all of the V–V pairs at 4.51 Å and in all at 5.99 Å. The spins form alternating (001) layers, 4.2 to 5.7 Å apart. DFT often gives a metal weak moments that the real one lacks, so this one's may not be real.", "This is the lowest state found from 12 collinear starts. The list's distances and energies, per V, are from rougher runs with fewer k-points, on the structure relaxed from parallel spins. With the two compared states relaxed and with the full k-points, this state lies 7.4 meV per V below the state without moments. The list leaves out further states, from +0.6 up."]}}